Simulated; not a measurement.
{"property": "nucleation of a metal on a surface: a small cluster, flat against heaped", "metal": "Ag", "atoms": 4, "substrate": "monolayer MoS₂", "series": ["Ag clusters on monolayer MoS₂, by the number of atoms", "Clusters of 4 atoms on monolayer MoS₂, by the metal", "Clusters of 4 Ag atoms, by the substrate"], "slab": "It's one free-standing layer. Its cell has 48 atoms.", "method": "Plane-wave PAW DFT, with a dipole correction, a 2×2 k-mesh and 0.03 eV of Gaussian smearing, from which the energies are extrapolated to none. r²SCAN+rVV10 (cutoff 450 eV) chose the structures. PBEsol (420 eV) and rev-vdW-DF2 (420 eV) relaxed those again wherever they give a value, with no wider search. Each of these has its own lattice constant. HSE06+D3(BJ) (420 eV) gives single points on r²SCAN+rVV10's structures. In the DFT code each final energy had a search for lower electronic states with collinear spins, which doesn't try every magnetic order. There is no spin–orbit, zero-point or thermal term, and no vibrations were calculated. The free atom is in each method's lowest state, which needn't be the real atom's.", "search": "The learned potentials PET-MAD-S v1.6.0 and PET-OMat-S v1.0.0 (with D3) and a third one relaxed 450 random, grown and altered starts, and any that split or came within 4.3 Å of its periodic image was dropped. r²SCAN+rVV10 at 450 eV on a 1×1 k-mesh shifted off Γ began to relax 10 of their low structures, and went on with 5, of which 3 had the full settings. A potential also chose some of the relaxations' steps, but every structure here ends on DFT's own forces (at most 0.06 eV/Å, or 0.08 in the other relaxed methods).", "definitions": "A cluster is heaped if an atom sits on top of others, or stands over 1.2 Å above one and clearly further from the slab, so an upright one counts. Any other is called flat, and can be tilted, puckered or even three-dimensional. Either may be a saddle. One under which a bond of the slab has parted counts apart, as reacted. Reactions, alloying and defects weren't searched for. But for their difference, the energies are of the lower of flat and heaped, and a positive binding is a gain.", "known_errors": "This method missed our own marks against measurements. In r²SCAN+rVV10, dimers' binding on metals had a median error of 47% (0.09 eV; always guessing the measured median gives 34%), too strong in 6 of 14, with the right sign in 10 of 11 changes over 0.1 eV. Lone atoms' binding, nearly all on metals, had a median error of 26% (0.53 eV; always guessing the measured median gives 15%), too strong in 21 of 26, with the right sign in 48 of 62 changes over 0.1 eV. Whether the flat cluster of six is the lower gave the observed wetting in 50 of 59 pairs, and wrongly said 'wets' in 9 and 'does not wet' in 0, while guessing that metals alone are wetted gets 50. No nitride, silica or passivated face was among these. A search of twice the effort from another seed, on 25 random pairs of this sort, ended over 0.1 eV lower for 8 of 129 structures and as much higher for 1 (by at most 1.2 eV, or 11% of that one's binding against free atoms). It found 6 forms that the first hadn't, and missed 3. With a denser mesh (and a metal one layer thicker) or a wider sheet, the binding per atom of 12 clusters of four against free atoms moved by at most 0.09 eV (2%). Heaped less flat moved by at most 0.11 eV (10% of its mean size), but for one case whose new search missed the lowest heap, by 2.0 eV.", "doubts": ["Some of these results are doubtful; see the notes after them."], "energies_eV": {"heaped less flat, for the whole cluster (positive if flat is lower)": {"r²SCAN+rVV10": -0.15, "PBEsol": -0.19, "rev-vdW-DF2": -0.13, "HSE06+D3(BJ)": -0.08}, "binding per atom, against lone adatoms": {"r²SCAN+rVV10": 0.86, "PBEsol": 0.88, "rev-vdW-DF2": 0.82, "HSE06+D3(BJ)": 0.78}, "binding of the last atom, against a lone adatom": {"r²SCAN+rVV10": 1.28, "PBEsol": 1.29, "rev-vdW-DF2": 1.21}, "energy per atom over the bulk metal": {"r²SCAN+rVV10": 1.45, "PBEsol": 1.39, "rev-vdW-DF2": 1.24}, "binding per atom, against free atoms": {"r²SCAN+rVV10": 1.72, "PBEsol": 1.7, "rev-vdW-DF2": 1.53, "HSE06+D3(BJ)": 1.63}, "binding against two clusters, of 2 and 2 atoms": {"r²SCAN+rVV10": 1.39, "PBEsol": 1.37, "rev-vdW-DF2": 1.18, "HSE06+D3(BJ)": 1.17}}, "agreement_on_the_sign": {"heaped less flat, for the whole cluster (positive if flat is lower)": "all 4 methods agree", "binding per atom, against lone adatoms": "all 4 methods agree"}, "structures_in_r²SCAN+rVV10": {"surface_cell_ang": [[12.69, 0.0], [6.34, 10.99]], "flat": {"shape": "planar", "raised_atoms": 0, "distances_between_neighbours_ang": [2.63, 2.7, 2.71, 2.71, 2.71], "each_atom's_nearest_in_the_slab_ang": ["S 2.57", "S 2.62", "S 2.61", "S 2.60"], "heights_over_the_clean_slab's_highest_atom_but_H_ang": [2.57, 2.58, 2.58, 2.61], "largest_move_of_a_slab_atom_but_H_ang": 0.04, "bader_charge_e": 0.45, "atoms'_Hirshfeld_moments_muB": [0.0, 0.0, 0.0, 0.0], "moment_of_the_cell_muB": 0.0, "highest_filled_and_lowest_empty_level_on_the_mesh_from_the_vacuum_eV": [-4.45, -3.94], "binding_within_the_cluster_lifted_off_and_frozen_eV": 5.02, "binding_of_that_frozen_cluster_to_the_slab_eV": 1.72, "distance_to_its_periodic_image_ang": 8.8, "atoms_from_its_middle_ang": ["Ag -1.32 -0.04 -0.02", "Ag 0.08 -2.36 0.00", "Ag -0.08 2.37 0.00", "Ag 1.31 0.04 0.02"], "nearest_slab_atoms_ang": ["S -1.68 -0.01 -2.56", "S 1.55 -0.01 -2.57", "S -0.07 2.77 -2.59", "S -0.07 -2.78 -2.58"]}, "heaped": {"shape": "three-dimensional", "raised_atoms": 1, "distances_between_neighbours_ang": [2.63, 2.69, 2.71, 2.75, 2.75], "each_atom's_nearest_in_the_slab_ang": ["S 2.50", "S 2.68, S 3.00", "S 3.80", "S 2.62"], "heights_over_the_clean_slab's_highest_atom_but_H_ang": [2.25, 2.27, 3.78, 2.33], "largest_move_of_a_slab_atom_but_H_ang": 0.04, "bader_charge_e": 0.49, "atoms'_Hirshfeld_moments_muB": [0.0, 0.0, 0.0, 0.0], "moment_of_the_cell_muB": 0.0, "highest_filled_and_lowest_empty_level_on_the_mesh_from_the_vacuum_eV": [-4.27, -3.8], "binding_within_the_cluster_lifted_off_and_frozen_eV": 4.77, "binding_of_that_frozen_cluster_to_the_slab_eV": 2.12, "distance_to_its_periodic_image_ang": 9.0, "atoms_from_its_middle_ang": ["Ag -0.72 -1.15 -0.41", "Ag -1.70 1.42 -0.39", "Ag 0.41 0.66 1.13", "Ag 2.02 -0.93 -0.33"], "nearest_slab_atoms_ang": ["S -1.31 -2.11 -2.64", "S 1.88 -2.11 -2.66", "S -2.90 0.64 -2.66", "S -1.32 3.36 -2.64", "S 0.28 0.64 -2.67", "S 3.43 0.60 -2.65"]}}, "states_in_HSE06+D3(BJ)": {"flat": {"moment_of_the_cell_muB": 0.0, "highest_filled_and_lowest_empty_level_on_the_mesh_from_the_vacuum_eV": [-4.41, -3.71]}, "heaped": {"moment_of_the_cell_muB": 0.0, "highest_filled_and_lowest_empty_level_on_the_mesh_from_the_vacuum_eV": [-4.21, -3.59]}, "clean slab": {"band_edges_from_the_vacuum_on_a_3x3_mesh_through_Gamma_eV": [-6.38, -4.23]}, "D3's_part_of_heaped_less_flat_which_can_jump_with_coordination_eV": 0.05}, "lone_adatom": {"binding_against_the_free_atom_eV": {"r²SCAN+rVV10": 0.86, "PBEsol": 0.82, "rev-vdW-DF2": 0.71, "HSE06+D3(BJ)": 0.85}, "in_r²SCAN+rVV10": {"each_atom's_nearest_in_the_slab_ang": ["S 2.70, S 2.70, S 2.70"], "heights_over_the_clean_slab's_highest_atom_but_H_ang": [2.01], "largest_move_of_a_slab_atom_but_H_ang": 0.02, "bader_charge_e": 0.29, "atoms'_Hirshfeld_moments_muB": [0.4], "moment_of_the_cell_muB": 1.0, "highest_filled_and_lowest_empty_level_on_the_mesh_from_the_vacuum_eV": [-4.38, -4.04]}}, "free_atom's_unpaired_electrons": {"r²SCAN+rVV10": 1.0, "PBEsol": 1.0, "rev-vdW-DF2": 1.0, "HSE06+D3(BJ)": 1.0}, "bulk_metal_cohesive_energy_eV": {"r²SCAN+rVV10": 3.17, "PBEsol": 3.09, "rev-vdW-DF2": 2.77}, "clean_slab_in_r²SCAN+rVV10": {"band_edges_from_the_vacuum_on_a_3x3_mesh_through_Gamma_eV": [-6.16, -4.39]}, "other_runs": "Those of the lone adatom, the clean slab and the other references are in this pair's record of two atoms, and each smaller cluster's in its own.", "notes_on_the_results": {"doubts": ["The program questioned the state or energy of the heaped cluster of 3 in r²SCAN+rVV10 (unconfirmed_state)."]}, "run_times": ["relaxations with a learned potential, and not DFT, 4 runs (52 atoms): 1 to 18 s each on one shared H100.", "search for a cluster's structures on the learned potential PET-MAD-S v1.6.0 (52 atoms): 332 s on 8 vCPUs (AMD EPYC).", "search for a cluster's structures on the learned potential PET-OMat-S v1.0.0 (52 atoms): 120 s on 8 vCPUs (AMD EPYC).", "r²SCAN+rVV10 points of a first look at a cluster (first steps chosen on PET-MAD-S v1.6.0, corrected to them), in the DFT code, 3 runs (52 atoms): 72 to 166 s each on 8 vCPUs (AMD EPYC, Intel Xeon).", "r²SCAN+rVV10 points of a first look at a cluster (first steps chosen on PET-OMat-S v1.0.0, corrected to them), in the DFT code, 3 runs (52 atoms): 62 to 101 s each on 8 vCPUs (AMD EPYC).", "r²SCAN+rVV10 points of a first look at a cluster, in the DFT code, 4 runs (52 atoms): 58 to 147 s each on 8 vCPUs (AMD EPYC, Intel Xeon).", "r²SCAN+rVV10 points that relax a cluster (first steps chosen on PET-MAD-S v1.6.0, corrected to them), in the DFT code (52 atoms): 97 s on 8 vCPUs (AMD EPYC).", "r²SCAN+rVV10 points that relax a cluster (first steps chosen on PET-OMat-S v1.0.0, corrected to them), in the DFT code (52 atoms): 43 s on 8 vCPUs (AMD EPYC).", "r²SCAN+rVV10 points that relax a cluster, in the DFT code, 2 runs (52 atoms): 20 to 24 s each on 8 vCPUs (AMD EPYC).", "r²SCAN+rVV10 points that relax a cluster, with the search for lower states (first steps chosen on PET-OMat-S v1.0.0, corrected to them), in the DFT code (52 atoms): 150 s on 16 vCPUs (AMD EPYC).", "r²SCAN+rVV10 points that relax a cluster, with the search for lower states (first steps chosen on PET-MAD-S v1.6.0, corrected to them), in the DFT code (52 atoms): 176 s on 16 vCPUs (AMD EPYC).", "r²SCAN+rVV10 points that relax a cluster, with the search for lower states, in the DFT code (52 atoms): 283 s on 16 vCPUs (Intel Xeon).", "PBEsol points that relax a cluster, with the search for lower states (first steps chosen on PET-OMat-S v1.0.0, corrected to them), in the DFT code (52 atoms): 257 s on 16 vCPUs (Intel Xeon).", "rev-vdW-DF2 points that relax a cluster, with the search for lower states (first steps chosen on PET-OMat-S v1.0.0, corrected to them), in the DFT code (52 atoms): 82 s on 16 vCPUs (AMD EPYC).", "HSE06+D3(BJ) single point of a cluster on its slab, with the search for lower states, in the DFT code, 2 runs (52 atoms): 28 to 32 s each on one H200.", "r²SCAN+rVV10 single points of a cluster lifted off its slab, with the search for lower states, in the DFT code, 2 runs (4 atoms): 39 to 43 s each on 8 vCPUs (AMD EPYC).", "PBEsol points that relax a cluster, with the search for lower states (first steps chosen on PET-MAD-S v1.6.0, corrected to them), in the DFT code (52 atoms): 69 s on 16 vCPUs (AMD EPYC).", "rev-vdW-DF2 points that relax a cluster, with the search for lower states (first steps chosen on PET-MAD-S v1.6.0, corrected to them), in the DFT code (52 atoms): 179 s on 16 vCPUs (Intel Xeon)."]}